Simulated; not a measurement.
{"title": "Electromigration barriers: the Sc antisite with a vacancy in Al3Sc", "crystal": {"formula": "Al3Sc", "structure": "L12", "space group": "Pm-3m (221)", "r²SCAN conventional cell's edges in Å, and its angles": [4.087, 4.087, 4.087, 90.0, 90.0, 90.0]}, "method": "Plane-wave PAW DFT in our DFT code, in a periodic cell of 108 sites, at the perfect crystal's lattice at 0 K, with no spin–orbit coupling or zero-point energy. The learned potential PET-MAD proposed the starting structures, and gives none of the values. Structures and vibrations are r²SCAN's, without spin, with 0.25 eV of Gaussian smearing and k-points about 0.26 Å⁻¹ apart. Energies are single points on an interpolated mesh that is three times as fine, extrapolated from 0.15 eV of smearing to none, each with a search for lower electronic and magnetic states at 0.36 Å⁻¹. PBEsol and RPBE take those structures, scaled to their own volumes of the crystal. The smooth cutoff's middle is 360 eV in r²SCAN and 360 eV in the others. Each energy is corrected to zero pressure, by r²SCAN's stress and bulk modulus. The vibrations of form 2, form 4, form 3, form 5, form 6, the saddle of hop 3, the saddle of hop 5, the saddle of hop 6, the saddle of hop 7 and the saddle of hop 8 were run separately, in 55 minutes on an H100, and aren't among its listed runs.", "lab_check": "This method missed its lab check. The main method differed from the measured values of 12 energies of vacancies' formation and migration by 12% on average; 5 elements' activation energies of self-diffusion by 3% on average; 5 elements' diffusion coefficients at high temperatures by a factor of 6.9 on average (all too low); 7 tracers' activation energies in compounds by 27% on average (5 too high); and 4 tracers' diffusion coefficients in compounds by a factor of 110 on average (all too low). Those are in Al, Co, Cu, Mo, MoSi2, Ni2Si, Ni3Al, NiAl, TiAl and W, and we found no firm value for Ru, Rh or Ir. Only the compounds' tracers were outside our limits. Compounds were taken as exactly stoichiometric, though a slight excess of one element can move their energies by more than these misses.", "our_tests": "In r²SCAN, in five or six crystals of high symmetry, cells of over twice the size moved 24 single defects' formation energies by 2% on average (0.13 eV at most), and 10 vacancies' barriers by 2% (0.08 eV). One of those cells' 9 searches for an interstitial missed its lowest form, by 0.2 eV. Denser k-points moved such energies by under 1% on average, and prefactors by up to threefold. A second search, on another potential, repeated 20 of 20 defects' barriers, and VASP's single points differed on 13 by under 1% on average (0.04 eV at most). A search can still miss a lower form or route. ", "about": "As this defect travels it carries 2 Al atoms the other way and 1 Sc atom with it. A migration barrier is the highest saddle of the lowest route found on which the defect advances without end, over the lowest form that has the same atoms, which needn't lie on that route. How much it carries depends on its number too, so the activation energy adds its formation energy, with atoms taken from or given to the bulk. That is an effective energy at 300 °C, with the chemical potentials that the bulk's single defects set at the exact composition. Rates are from classical harmonic transition-state theory, with the forms in equilibrium with each other, and are poor for barriers under about 0.15 eV. All methods use r²SCAN's vibrations of all the free atoms, in which any mode under 1.0 THz counts as that, but for a saddle's unstable one. Diffusion is that of a walk on the listed hops. A hop with no prefactor of its own takes that of r²SCAN's limiting one, and a form with no vibrations of its own takes the entropy of r²SCAN's lowest. The walk's count of parallel paths can be threefold off. The temperatures stand for a working chip, an accelerated test and the hottest step in making its wiring, at zero pressure. The current's force isn't calculated here. Lengths are in Å, volumes in Å³, charges in e and moments in μB. Bader charges are rough, and are left out where the program found their basins unstable.", "search": {"about": "The potential tried hops of near atoms of either element into an empty site, and of two in a chain where one alone fell back. The defect had to stay within about 5 Å across, with at most three further misplaced atoms or empty sites. It sought no saddle over 7 eV. r²SCAN screened the likely hops by single points, and refined the lowest routes by climbing-image elastic bands.", "on the potential": {"forms": 22, "elastic bands": 32}, "in r²SCAN": {"single points": 22, "relaxations": 6, "elastic bands": 8}}, "effective formation energy of its lowest form, eV": {"r²SCAN": 2.99, "PBEsol": 2.92, "RPBE": 2.57, "spread": "0.41 eV, or 15% of their mean size"}, "binding energy of form 1 against its parts far apart (Al vacancy and Sc on Al's site), in eV, positive if bound": {"r²SCAN": 0.05, "PBEsol": 0.02, "RPBE": 0.03}, "supercell": [[12.2599, 0.0, 0.0], [0.0, 12.2599, 0.0], [0.0, 0.0, 12.2599]], "perfect crystal, in r²SCAN": {"Al": {"mean Bader charge": -0.42, "mean Bader volume": 18.9}, "Sc": {"mean Bader charge": 1.26, "mean Bader volume": 11.5}}, "forms, with energies over each method's lowest": [{"form": 1, "energy, eV": {"r²SCAN": 0.0, "PBEsol": 0.0, "RPBE": 0.0}, "in r²SCAN": {"parts": [{"part": "Al vacancy", "neighbours": {"Al": "2 at 2.83, 2 at 2.85, 4 at 2.89", "Sc": "4 at 2.89"}, "neighbours in the perfect cell": {"Al": "8 at 2.89", "Sc": "4 at 2.89"}, "neighbours' mean Bader charges": {"Al": -0.49, "Sc": 1.27}}, {"part": "Sc on Al's site", "neighbours": {"Al": "8 at 2.89 to 2.91", "Sc": "2 at 2.95, 2 at 2.98"}, "Bader charge": 1.22, "Bader volume": 12.0}], "the parts' distances from each other, from an antisite's lattice site": [4.09], "structure": {"elements, in order": "Al79Sc28", "positions": [[2.0437, -0.018, 2.0449], [2.0421, 2.0434, -0.0192], [2.0472, 0.0084, 6.1459], [2.0092, 2.0435, 4.1417], [0.0, 2.0433, 10.1828], [2.0542, 0.0003, 10.2009], [2.0321, 2.0432, 8.1326], [0.0, 6.1246, 2.0381], [2.0438, 4.1051, 2.0449], [2.0545, 6.137, -0.0027], [0.0001, 6.1174, 6.1466], [2.0472, 4.078, 6.1456], [2.052, 6.1345, 4.0888], [0.0001, 6.1467, 10.2014], [2.0543, 4.0864, 10.2011], [2.0466, 6.1284, 8.1727], [0.0002, 10.2222, 2.0382], [2.0504, 8.1734, 2.0453], [2.0547, 10.2097, -0.0027], [0.0, 10.2291, 6.1466], [2.0474, 8.1733, 6.1323], [2.052, 10.2121, 4.0891], [-0.0001, 10.1999, 10.2016], [2.0449, 8.1734, 10.2142], [2.0465, 10.2181, 8.1726], [4.0469, 2.0434, 2.0515], [6.1298, 0.0044, 2.0479], [6.1297, 2.0433, -0.0001], [4.1022, 2.0433, 6.1304], [6.1301, 0.0011, 6.1333], [6.1298, 2.0434, 4.0892], [4.0726, 2.0433, 10.2091], [6.1301, -0.0007, 10.2104], [6.1301, 2.0433, 8.1747], [4.085, 6.1266, 2.0461], [6.1297, 4.0821, 2.0478], [6.13, 6.1318, 0.0011], [4.0769, 6.1247, 6.1335], [6.13, 4.0856, 6.1335], [6.1299, 6.1264, 4.0933], [4.0902, 6.1303, 10.2133], [6.1301, 4.0872, 10.2102], [6.1299, 6.1267, 8.1685], [4.0852, 10.2199, 2.0463], [6.13, 8.1733, 2.046], [6.13, 10.2148, 0.0013], [4.0768, 10.2219, 6.1336], [6.1299, 8.1733, 6.1306], [6.13, 10.2201, 4.093], [4.0903, 10.2163, 10.2132], [6.1299, 8.1733, 10.2165], [6.1301, 10.2199, 8.1685], [8.2129, 2.0433, 2.0514], [10.2163, -0.0196, 2.0449], [10.2176, 2.0434, -0.0208], [8.1579, 2.0434, 6.1303], [10.2127, 0.0081, 6.1459], [10.251, 2.0434, 4.1437], [8.1874, 2.0433, 10.2088], [10.2056, 0.0, 10.2009], [10.2277, 2.0434, 8.1323], [8.1748, 6.1268, 2.0461], [10.2158, 4.1062, 2.0448], [10.2053, 6.1373, -0.003], [8.1829, 6.1247, 6.1336], [10.2128, 4.079, 6.1459], [10.2078, 6.1347, 4.089], [8.1697, 6.1304, 10.2131], [10.2056, 4.0867, 10.2007], [10.2135, 6.1285, 8.1725], [8.1748, 10.2198, 2.0462], [10.2096, 8.1735, 2.0453], [10.2054, 10.2094, -0.0027], [8.1831, 10.2219, 6.1334], [10.2126, 8.1732, 6.1323], [10.208, 10.2119, 4.089], [8.1698, 10.2162, 10.2133], [10.215, 8.1734, 10.2142], [10.2134, 10.218, 8.1726], [0.0, -0.0493, -0.0661], [-0.0001, -0.0463, 4.1392], [-0.0001, -0.0028, 8.1772], [-0.0003, 4.1359, -0.066], [-0.0001, 4.1332, 4.139], [0.0002, 4.0895, 8.1771], [0.0001, 8.1734, 0.0029], [0.0001, 8.1733, 4.0902], [0.0, 8.1733, 8.1685], [4.0998, -0.0049, -0.0067], [4.0958, -0.0011, 4.0947], [4.094, 0.0006, 8.175], [4.1, 4.0915, -0.0067], [4.096, 4.0879, 4.0948], [4.0938, 4.086, 8.175], [4.0894, 8.1733, 0.002], [4.0911, 8.1733, 4.0887], [4.0894, 8.1733, 8.1715], [8.1601, -0.005, -0.0067], [8.1642, -0.0012, 4.0947], [8.1661, 0.0005, 8.1749], [8.16, 4.0917, -0.0068], [8.164, 4.088, 4.0947], [8.1661, 4.0862, 8.1749], [8.1704, 8.1733, 0.0019], [8.1687, 8.1732, 4.0887], [8.1705, 8.1733, 8.1715], [-0.0017, 2.0436, 2.0592]]}}}, {"form": 2, "energy, eV": {"r²SCAN": 0.03, "PBEsol": 0.03, "RPBE": 0.04}, "in r²SCAN": {"parts": ["Al vacancy", "Sc on Al's site"], "the parts' distances from each other, from an antisite's lattice site": [5.78], "its vibrations' entropy over form 1's, with thermal expansion, in k": -0.2, "its share of these defects at 300 °C": 0.14}}, {"form": 3, "energy, eV": {"r²SCAN": 0.04, "PBEsol": 0.03, "RPBE": 0.07}, "in r²SCAN": {"parts": ["Al vacancy", "Sc on Al's site"], "the parts' distances from each other, from an antisite's lattice site": [2.89], "its vibrations' entropy over form 1's, with thermal expansion, in k": -0.4, "its share of these defects at 300 °C": 0.19}}, {"form": 4, "energy, eV": {"r²SCAN": 0.05, "PBEsol": 0.04, "RPBE": 0.06}, "in r²SCAN": {"parts": ["Al vacancy", "Sc on Al's site"], "the parts' distances from each other, from an antisite's lattice site": [4.09], "its vibrations' entropy over form 1's, with thermal expansion, in k": -0.3, "its share of these defects at 300 °C": 0.05}}, {"form": 5, "energy, eV": {"r²SCAN": 0.07, "PBEsol": 0.06, "RPBE": 0.06}, "in r²SCAN": {"parts": ["Al vacancy", "Sc on Al's site"], "the parts' distances from each other, from an antisite's lattice site": [5.78], "its vibrations' entropy over form 1's, with thermal expansion, in k": 0.0, "its share of these defects at 300 °C": 0.15}}, {"form": 6, "energy, eV": {"r²SCAN": 0.11, "PBEsol": 0.09, "RPBE": 0.1}, "in r²SCAN": {"parts": ["Al vacancy", "Sc on Al's site"], "the parts' distances from each other, from an antisite's lattice site": [5.01], "its vibrations' entropy over form 1's, with thermal expansion, in k": 0.0, "its share of these defects at 300 °C": 0.14}}], "hops, with energies likewise": [{"hop": 1, "from form": 3, "to form": 3, "moves": ["Sc goes 2.01 Å along about ⟨1-10⟩, from Al's site to Al's site"], "saddle, eV": {"r²SCAN": 0.23, "PBEsol": 0.21, "RPBE": 0.26}}, {"hop": 2, "from form": 3, "to form": 1, "moves": ["Al goes 2.71 Å along about ⟨110⟩, from Al's site to Al's site"], "saddle, eV": {"r²SCAN": 0.77, "PBEsol": 0.72, "RPBE": 0.67}}, {"hop": 3, "from form": 6, "to form": 5, "moves": ["Al goes 2.8 Å along about ⟨110⟩, from Al's site to Al's site"], "saddle, eV": {"r²SCAN": 1.08, "PBEsol": 1.0, "RPBE": 0.93}, "r²SCAN Vineyard prefactor from form 1, THz": 6.1}, {"hop": 4, "from form": 4, "to form": 3, "moves": ["Al goes 2.81 Å along about ⟨110⟩, from Al's site to Al's site"], "saddle, eV": {"r²SCAN": 1.15, "PBEsol": 1.03, "RPBE": 1.0}, "r²SCAN Vineyard prefactor from form 1, THz": 4.0}, {"hop": 5, "from form": 6, "to form": 3, "moves": ["Al goes 2.85 Å along about ⟨01-1⟩, from Al's site to Al's site"], "saddle, eV": {"r²SCAN": 1.1, "PBEsol": 1.04, "RPBE": 0.99}, "r²SCAN Vineyard prefactor from form 1, THz": 9.8}, {"hop": 6, "from form": 6, "to form": 1, "moves": ["Al goes 2.87 Å along about ⟨1-10⟩, from Al's site to Al's site"], "saddle, eV": {"r²SCAN": 1.16, "PBEsol": 1.08, "RPBE": 1.01}, "r²SCAN Vineyard prefactor from form 1, THz": 6.2}, {"hop": 7, "from form": 6, "to form": 6, "moves": ["Al goes 2.86 Å along about ⟨011⟩, from Al's site to Al's site"], "saddle, eV": {"r²SCAN": 1.19, "PBEsol": 1.1, "RPBE": 1.03}, "r²SCAN Vineyard prefactor from form 1, THz": 7.8}, {"hop": 8, "from form": 2, "to form": 6, "moves": ["Al goes 2.88 Å along about ⟨1-10⟩, from Al's site to Al's site"], "saddle, eV": {"r²SCAN": 1.18, "PBEsol": 1.11, "RPBE": 1.04}, "r²SCAN Vineyard prefactor from form 1, THz": 7.0}], "directions": {"in any direction": {"the hops in one period of r²SCAN's route, each in some orientation and sense": [4, 1, 2, 2, 1, 4], "limiting hop": {"r²SCAN": 4, "PBEsol": 4, "RPBE": 4}, "migration barrier, eV": {"r²SCAN": 1.15, "PBEsol": 1.03, "RPBE": 1.0, "spread": "0.15 eV, or 14% of their mean size"}, "activation energy, with its formation, eV": {"r²SCAN": 4.13, "PBEsol": 3.95, "RPBE": 3.57, "spread": "0.56 eV, or 15% of their mean size"}, "r²SCAN migration volume": 2.8, "rates": {"r²SCAN unstable mode, i THz": 4.4, "r²SCAN Vineyard prefactor from form 1, in the fixed cell, THz": 4.0, "prefactor with thermal expansion, as used, THz": 8.8, "log10 of the passages over one such saddle each way, per second, over the number of defects in the lowest form": {"100 °C": {"r²SCAN": -2.5, "PBEsol": -1.0, "RPBE": -0.5, "spread": 2.0}, "300 °C": {"r²SCAN": 2.9, "PBEsol": 3.9, "RPBE": 4.2, "spread": 1.3}, "400 °C": {"r²SCAN": 4.4, "PBEsol": 5.2, "RPBE": 5.5, "spread": 1.1}}}, "log10 of the defect's own diffusion coefficient at 300 °C, in cm²/s": {"r²SCAN": -12.7, "PBEsol": -11.9, "RPBE": -11.4}, "limiting saddle, in r²SCAN": {"moving atoms": [{"element": "Al", "off the straight line": 0.18, "neighbours": {"Al": "2 at 2.57, 1 at 3.11", "Sc": "2 at 2.74, 1 at 2.92"}, "Bader charge": -0.83, "Bader volume": 25.1}], "structure": {"elements, in order": "Al79Sc28", "positions": [[2.878, 1.1093, 2.0433], [2.0247, 2.0556, -0.1843], [-0.0217, 2.0411, 6.1427], [2.0562, -0.0293, 6.1568], [2.0247, 2.0556, 4.2709], [-0.0217, 2.0411, 10.2039], [2.0562, -0.0293, 10.1898], [2.0532, 2.0416, 8.1733], [0.0073, 6.1221, 2.0433], [2.048, 4.1104, 2.0433], [2.0612, 6.1367, 0.0], [-0.0016, 6.1508, 6.1394], [2.0609, 4.1084, 6.1528], [2.0612, 6.1367, 4.0866], [-0.0016, 6.1508, 10.2071], [2.0609, 4.1084, 10.1938], [2.044, 6.1367, 8.1733], [0.0498, 10.2737, 2.0433], [2.0557, 8.1673, 2.0433], [2.0629, 10.2234, -0.0066], [-0.0055, 10.1987, 6.1463], [2.0487, 8.1791, 6.1242], [2.0629, 10.2234, 4.0933], [-0.0055, 10.1987, 10.2002], [2.0487, 8.1791, 10.2223], [2.0482, 10.1957, 8.1732], [6.0632, 0.0359, 2.0433], [6.1151, 2.0351, 0.0032], [4.1104, 2.0402, 6.1388], [6.1565, -0.0117, 6.1519], [6.1152, 2.0351, 4.0834], [4.1104, 2.0402, 10.2078], [6.1565, -0.0117, 10.1946], [6.1477, 2.0419, 8.1733], [4.0879, 6.094, 2.0433], [6.1157, 4.0557, 2.0433], [6.1233, 6.1219, 0.0053], [4.0922, 6.1292, 6.123], [6.132, 4.0859, 6.1272], [6.1233, 6.1219, 4.0814], [4.0922, 6.1292, 10.2235], [6.132, 4.0859, 10.2193], [6.1359, 6.1255, 8.1733], [4.0421, 10.2908, 2.0433], [6.125, 8.183, 2.0433], [6.137, 10.2081, 0.0083], [4.1006, 10.1872, 6.154], [6.1338, 8.1657, 6.126], [6.137, 10.2081, 4.0783], [4.1006, 10.1872, 10.1925], [6.1338, 8.1657, 10.2205], [6.141, 10.2024, 8.1733], [8.2034, 2.0432, 2.0433], [10.2593, -0.008, 2.0433], [10.2353, 2.0351, 0.0085], [8.1689, 2.0415, 6.1207], [10.2031, -0.0017, 6.1329], [10.2353, 2.0351, 4.0781], [8.169, 2.0415, 10.2258], [10.2031, -0.0017, 10.2136], [10.2021, 2.0448, 8.1733], [8.1618, 6.1177, 2.0433], [10.2369, 4.0747, 2.0433], [10.2083, 6.1379, 0.0072], [8.1702, 6.1268, 6.1254], [10.2021, 4.0879, 6.1332], [10.2083, 6.1379, 4.0794], [8.1702, 6.1268, 10.2211], [10.2022, 4.088, 10.2133], [10.2131, 6.1302, 8.1733], [8.1683, 10.2253, 2.0433], [10.2177, 8.2005, 2.0433], [10.2099, 10.2139, 0.0038], [8.174, 10.2101, 6.1261], [10.2158, 8.173, 6.1251], [10.2099, 10.2139, 4.0828], [8.1739, 10.2101, 10.2204], [10.2158, 8.173, 10.2214], [10.2145, 10.2063, 8.1732], [0.0072, -0.0528, -0.0815], [0.0072, -0.0528, 4.1681], [-0.0073, -0.0034, 8.1733], [-0.0026, 4.1478, -0.0659], [-0.0026, 4.1478, 4.1526], [-0.0044, 4.0871, 8.1733], [0.0047, 8.1808, 0.012], [0.0047, 8.1808, 4.0746], [-0.0048, 8.1683, 8.1733], [4.1295, -0.0419, -0.109], [4.1295, -0.0419, 4.1956], [4.1008, -0.0097, 8.1733], [4.0914, 4.071, -0.0046], [4.0914, 4.071, 4.0913], [4.0969, 4.0897, 8.1733], [4.092, 8.1779, 0.0106], [4.092, 8.1779, 4.076], [4.0952, 8.1548, 8.1733], [8.1572, -0.0006, 0.0085], [8.1572, -0.0006, 4.0781], [8.1839, -0.0072, 8.1733], [8.1686, 4.0847, 0.0007], [8.1686, 4.0847, 4.086], [8.1724, 4.0907, 8.1733], [8.1707, 8.1689, 0.0038], [8.1707, 8.1689, 4.0828], [8.1752, 8.1646, 8.1732], [0.1089, 2.02, 2.0433]]}}}}, "for reference, copper's vacancy, calculated alike": {"migration barrier, eV": {"r²SCAN": 0.81, "PBEsol": 0.82, "RPBE": 0.69}, "activation energy, with its formation, eV": {"r²SCAN": 1.96, "PBEsol": 2.07, "RPBE": 1.68}}, "run_times": ["r²SCAN relaxation of the crystal, and its stresses in each functional, in our DFT code (4 atoms): 18 s on 16 vCPUs (AMD EPYC).", "r²SCAN relaxation in our DFT code, 2 runs (107 to 108 atoms): 10 to 12 s each on one H200.", "r²SCAN single point, with a search for lower electronic states, in our DFT code, 15 runs (107 to 108 atoms): 13 to 29 s each on one H200.", "PBEsol single point, with a search for lower electronic states, in our DFT code, 15 runs (107 to 108 atoms): 11 to 17 s each on one H200.", "RPBE single point, with a search for lower electronic states, in our DFT code, 15 runs (107 to 108 atoms): 11 to 19 s each on one H200.", "r²SCAN vibrations in our DFT code, 4 runs (107 to 108 atoms): 8 to 197 s each on one H200.", "search for forms and paths on a learned potential (107 atoms): 497 s on 16 vCPUs (AMD EPYC).", "r²SCAN single points on proposed structures in our DFT code, 4 runs (107 atoms): 65 to 90 s each on 16 vCPUs (AMD EPYC).", "r²SCAN relaxation in our DFT code, 5 runs (107 atoms): 21 to 25 s each on 16 vCPUs (AMD EPYC).", "r²SCAN climbing-image elastic band in our DFT code, 8 runs (107 atoms): 14 to 20 s each on one H200."]}